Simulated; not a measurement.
{"formula": "CuCrTe4", "space_group": "P2/m", "property": "orbital make-up of the electronic states", "method": {"name": "r²SCAN+rVV10, with Löwdin's projections of the states", "program": "our DFT code", "known_error": "In our tests on 61 crystals, our DFT code and VASP agreed within 0.05 eV on a centre and 1 point on a share nine times in ten, but another choice of orbitals often changes a share by 10 to 60% of itself, and typically moves a centre by 0.1 eV, or by 0.3 for an early metal's d and 0.7 for a metal's p."}, "notes": ["Our DFT code projects the states on free atoms' orbitals, made orthogonal by Löwdin's method, and our own script averages over energy, so counts and shares are approximate.", "A shell's centre is the mean energy of the middle 80% of its filled states, over all its element's atoms, and its marks are the means around their 10% and 90% points. Its count includes its share of the bonds, so a formally empty shell has one too.", "Energies are from the Fermi level, and states are counted down to −12 eV, or −17 for Cr 3d, Te 5s and Te 5p. A shell may have gaps between its marks, so its centre is a mean and needn't be a level. Weight in a distant band can pull a mark far out, and the centre too.", "Densities of states are of both spins, and are converged to about 5%, except beside narrow peaks and in dips. Those at the Fermi level are averaged over about 0.1 eV, so beside a steep edge they take in its tail.", "The rest of the states lies in shells that aren't named, such as most elements' outer s, or in no orbital, as between the atoms. Most metals' empty p shells aren't projected on, so their neighbours' counts and shares take in part of that weight.", "These states are calculated without spin–orbit coupling, which would split Te 5p.", "The remaining notes are on the crystal's structure and ground state.", "r²SCAN+rVV10 can give a metal moments that are too large, or that the real one lacks, and can choose the wrong order."], "values": {"filled_shells": {"Cu 3d": {"electrons_per_atom": 9.7, "centre_eV": -3.65, "lower_mark_eV": -4.7, "upper_mark_eV": -2.6}, "Cr 3d": {"electrons_per_atom": 4.9, "centre_eV": -2.53, "lower_mark_eV": -4.6, "upper_mark_eV": -1.5}, "Te 5s": {"electrons_per_atom": 1.9, "centre_eV": -11.68, "lower_mark_eV": -13.0, "upper_mark_eV": -7.8}, "Te 5p": {"electrons_per_atom": 4.3, "centre_eV": -3.3, "lower_mark_eV": -5.6, "upper_mark_eV": -1.2}}, "states_at_the_fermi_level_per_eV_per_atom": 0.26, "mean_states_per_eV_per_atom_in_ranges_from_the_fermi_level": {"−1.5 to 0 eV": 0.38, "−0.3 to 0 eV": 0.11, "0 to 0.3 eV": 0.54, "0 to 1.5 eV": 0.58}, "shares_at_the_fermi_level_percent": {"Te 5p": 66, "Cr 3d": 17, "Cu 3d": 9, "Te 5s": 3, "the rest": 4}, "states_at_the_fermi_level_per_eV_per_atom_of_its_element": {"Cu 3d": 0.14, "Cr 3d": 0.27, "Te 5s": 0.013, "Te 5p": 0.26}}, "structure": {"cell": {"a": 5.566, "b": 3.954, "c": 7.132, "beta": 91.08}, "sites": [["Cu", "1a", 0, 0, 0], ["Cr", "1f", 0, 0.5, 0.5], ["Te", "2m", 0.297, 0, 0.374], ["Te", "2n", 0.2122, 0.5, 0.8454]], "relaxed_in": "r²SCAN+rVV10", "starting_structure": "a guess, made by putting other elements into another crystal's structure, and relaxing or resizing it with learned potentials"}, "ground_state": {"method": "r²SCAN+rVV10", "program": "our DFT code", "energy_above_hull_meV_per_atom": 25, "magnetic_order": "antiferromagnetic"}, "notes_on_the_results": {"notes": ["Within 1.5 eV of the Fermi level the density of states, per eV and atom and averaged over about 0.1 eV, is highest (0.92) at the lower end of that range. Within 1.5 eV of the Fermi level it is lowest (0.096) at −0.15 eV."]}, "run_times": {"this_property": ["Our DFT code, r²SCAN+rVV10 single point with density of states (12 atoms, 144 k-points, 1,088-point k-mesh for the density of states, spin-polarised): 2.6 min on 16 vCPUs (AMD EPYC)."]}}